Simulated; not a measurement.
{"material": "I4/mmm Ba₂ZrS₄(001) on Cm InGa₃N₄(010) [wurtzite (11-20)]", "family": "junctions of semiconductors and insulators", "design": {"substrate": "InGa3N4", "film": "Ba2ZrS4", "fit": 1}, "method": "One abrupt interface between two stoichiometric slabs in vacuum, at 0 K, with the film strained to the substrate. Indices are on the axes of each space group's standard setting. Each crystal was relaxed beforehand in r²SCAN+rVV10 in VASP. The learned potential PET-MAD ranked its faces and endings, and with D3 chose the arrangement, and but for magnetic metals and some other magnets set the film's thinning and inner displacements and each slab's far face, which DFT holds as they are. r²SCAN+rVV10 in our DFT code (PAW, 480 eV, dipole correction) relaxed up to 6 Å on each side of the interface, and the same atoms of each slab alone, for up to three pairs of endings. The values are those of the pair with the highest work of separation less the cost of its two cuts, which is the potential's less what the bare slabs gain in DFT. Band edges are those of the unstrained bulk crystals in HSE06, plus any spin–orbit shift from r²SCAN in VASP, lined up by the atoms' potentials in each slab's middle, and followed to the interface along any field there.", "check_against_measurements": {"summary": "The valence offsets were compared with published measurements on 103 pairs, whatever face was measured, and the conduction offsets on 40, many of them derived from measured gaps. They were 0.91 and 0.93 eV off (root mean square). Half of the valence offsets were within 0.38 eV, but 19 missed by over 1 eV, and the worst by 3.9 eV. Sorted afterwards, those with a face that is said to be made neutral by a partly filled plane, or with a warning of a field, did no better than predicting no change, and those with a gap of over 6 eV were about 1.2 eV off. The work and the dipole are unchecked. About a fifth of the library was added after this comparison: most of its magnets, ordered alloys and semimetals, every crystal of over 24 atoms, and those with Pr, Nd or a noble gas.", "properties": {"valence offset": {"bar": "missed, with a mean error in a change of 0.92 eV, against a bar of 0.35 and 1.76 for predicting no change", "least_change_taken_as_resolved": "0.95 eV"}, "conduction offset": {"bar": "missed, with a mean error in a change of 0.70 eV, against a bar of 0.35 and 1.42 for predicting no change", "least_change_taken_as_resolved": "0.95 eV"}}}, "known_limit": "Our DFT code often warns that a k-mesh, which is shifted off Γ, lacks the crystal's symmetry. For 107 bulk crystals with that warning, the HSE06 gaps were within 0.1 eV of VASP's. Its effect on the slabs is untested.", "warnings": ["InGa₃N₄ is a small ordered cell, which stands for a crystal whose mixed atoms are usually disordered. Its gap and band edges may differ from a random one's by a few tenths of an eV.", "Nothing tests how far the two crystals would react in time, or whether this interface could be grown. Other faces, endings or oxygen contents can give very different values."], "substrate": {"formula": "InGa3N4", "space_group": "Cm", "lattice_lengths_A": [12.058, 3.263, 5.677], "face": "(010)", "cells_in_the_ending": 1, "outer_planes_before_relaxing": "InGa₃N₄, InGa₃N₄ at 1.6 Å", "on_the_relaxed_bare_face": "each element's outermost atom lies at a depth of 0.0 Å for N, 0.1 Å for In and 0.4 Å for Ga", "hse06_gap_eV": 2.19, "r2scan_rvv10_gap_without_spin_orbit_coupling_eV": 1.36, "spin_orbit_coupling_included": true, "bare_ionisation_energy_eV": 6.17, "bare_electron_affinity_eV": 3.99}, "film": {"formula": "Ba2ZrS4", "space_group": "I4/mmm", "lattice_lengths_A": [4.958, 4.958, 15.764], "face": "(001)", "cells_in_the_ending": 1, "outer_planes_before_relaxing": "S, Ba at 0.3 Å, ZrS₂ at 2.6 Å", "on_the_relaxed_bare_face": "each element's outermost atom lies at a depth of 0.0 Å for S, 0.4 Å for Ba and 2.5 Å for Zr", "note": "The lattice lengths are the unstrained crystal's, and the bare levels the strained film's.", "hse06_gap_eV": 1.36, "r2scan_rvv10_gap_without_spin_orbit_coupling_eV": 0.9, "spin_orbit_coupling_included": true, "bare_ionisation_energy_eV": 4.87, "bare_electron_affinity_eV": 3.51}, "fit": "5 cells of Ba₂ZrS₄(001) on 2 of InGa₃N₄(010), with [120] along [101], in 121.1 Å² and 329 atoms; the film is strained by +2.4% and −3.8% in the plane and +0.6% along its normal", "values": {"valence_offset_eV": 0.09, "conduction_offset_eV": -0.74, "work_of_separation_J_per_m2": 0.78, "shortest_distance_across_A": 2.42, "interface_dipole_eV": -1.21, "alignment": "between types I and II, as the two valence edges are nearly level"}, "standard_errors": {}, "definitions": {"valence_offset_eV": "The film's valence edge less the substrate's.", "conduction_offset_eV": "The film's conduction edge less the substrate's.", "work_of_separation_J_per_m2": "The energy to part the interface into two relaxed slabs, with the film still strained.", "shortest_distance_across_A": "The shortest distance between an atom of the substrate and one of the film.", "interface_dipole_eV": "How far joining raises the film's levels against the substrate's, from where a common vacuum level puts them."}, "search": ["the learned potential PET-MAD, with D3's dispersion, relaxed 32 placings, and has a work of separation of 0.76 J/m² for this one", "InGa₃N₄ ends, before relaxing and in one cell of its face, in InGa₃N₄, InGa₃N₄ at 1.6 Å", "Ba₂ZrS₄ ends, before relaxing and in one cell of its face, in S, Ba at 0.3 Å, ZrS₂ at 2.6 Å", "InGa₃N₄'s indices are on its ordered cell's axes, and its (010) is the (11-20) face of its parent wurtzite"], "other_endings": [], "bonding": "shortest distance across 2.42 Å (S–Ga, the film's atom first); contacts within 1.17 times their covalent radii and 0.7 Å of both atoms' shortest: S–Ga 0.8 per nm² at 2.42 Å, S–In 1.7 per nm² at 2.46–2.57 Å, Ba–N 5.0 per nm² at 2.77–3.13 Å, Ba–Ga 3.3 per nm² at 3.27–3.61 Å", "structure": {"cell_A": [[0.051, 10.665, 0.0], [-11.353, 0.0, 0.0], [0.0, 0.0, 60.48]], "symbols": "In Ga Ga Ga N N N N In Ga Ga Ga N N N N In Ga Ga Ga N N N N In Ga Ga Ga N N N N In Ga Ga Ga N N N N In Ga Ga Ga N N N N In Ga Ga Ga N N N N In Ga Ga Ga N N N N In Ga Ga Ga N N N N In Ga Ga Ga N N N N In Ga Ga Ga N N N N In Ga Ga Ga N N N N In Ga Ga Ga N N N N In Ga Ga Ga N N N N In Ga Ga Ga N N N N In Ga Ga Ga N N N N In Ga Ga Ga N N N N In Ga Ga Ga N N N N In Ga Ga Ga N N N N In Ga Ga Ga N N N N In Ga Ga Ga N N N N In Ga Ga Ga N N N N In Ga Ga Ga N N N N In Ga Ga Ga N N N N In Ga Ga Ga N N N N In Ga Ga Ga N N N N In Ga Ga Ga N N N N In Ga Ga Ga N N N N S Ba Zr S S Ba S S Ba Zr S S Ba S S Ba Zr S S Ba S S Ba Zr S S Ba S S Ba Zr S S Ba S S Ba Zr S S Ba S S Ba Zr S S Ba S S Ba Zr S S Ba S S Ba Zr S S Ba S S Ba Zr S S Ba S S Ba Zr S S Ba S S Ba Zr S S Ba S S Ba Zr S S Ba S S Ba Zr S S Ba S S Ba Zr S S Ba S", "substrate_atoms": 224, "positions_from_the_learned_potential_A": [[-2.91, 5.26, 7.97], [-4.49, 2.55, 8.27], [-3.04, 10.59, 8.24], [-4.52, 7.87, 8.32], [-2.78, 3.23, 8.03], [-4.68, 0.77, 7.82], [-2.88, 8.75, 8.16], [-4.81, 6.09, 7.97], [-5.72, 0.02, 9.49], [-1.85, 8.04, 9.63], [0.02, 5.36, 9.56], [-1.86, 2.66, 9.61], [-5.66, 8.57, 9.69], [-1.75, 6.1, 9.52], [-11.34, 3.35, 9.62], [-2.03, 0.7, 9.63], [-2.79, 5.35, 11.22], [-4.71, 2.7, 11.29], [-2.88, 0.01, 11.27], [-4.7, 7.96, 11.3], [-2.81, 3.22, 11.26], [-4.66, 0.77, 11.2], [-2.83, 8.67, 11.28], [-4.82, 6.0, 11.24], [-5.67, 0.0, 12.88], [-1.86, 8.04, 12.88], [-0.0, 5.35, 12.88], [-1.9, 2.62, 12.88], [-5.63, 8.54, 12.88], [-1.76, 6.12, 12.88], [-0.01, 3.35, 12.88], [-2.0, 0.67, 12.88], [-2.81, 5.33, 14.51], [-4.73, 2.71, 14.51], [-2.87, 0.02, 14.51], [-4.71, 7.96, 14.51], [-2.82, 3.21, 14.51], [-4.63, 0.78, 14.51], [-2.83, 8.68, 14.51], [-4.82, 6.0, 14.51], [-5.67, 0.0, 16.14], [-1.86, 8.04, 16.14], [-0.0, 5.35, 16.14], [-1.9, 2.62, 16.14], [-5.63, 8.54, 16.14], [-1.76, 6.12, 16.14], [-0.01, 3.35, 16.14], [-2.0, 0.67, 16.14], [-2.81, 5.33, 17.77], [-4.73, 2.71, 17.77], [-2.87, 0.02, 17.77], [-4.71, 7.96, 17.77], [-2.82, 3.21, 17.77], [-4.63, 0.78, 17.77], [-2.83, 8.68, 17.77], [-4.82, 6.0, 17.77], [-5.67, 0.0, 19.41], [-1.86, 8.04, 19.41], [-0.0, 5.35, 19.41], [-1.9, 2.62, 19.41], [-5.63, 8.54, 19.41], [-1.76, 6.12, 19.41], [-0.01, 3.35, 19.41], [-2.0, 0.67, 19.41], [-2.81, 5.33, 21.04], [-4.73, 2.71, 21.04], [-2.87, 0.02, 21.04], [-4.71, 7.96, 21.04], [-2.82, 3.21, 21.04], [-4.63, 0.78, 21.04], [-2.83, 8.68, 21.04], [-4.82, 6.0, 21.04], [-5.67, 0.0, 22.67], [-1.86, 8.04, 22.67], [-0.0, 5.35, 22.67], [-1.9, 2.62, 22.67], [-5.63, 8.54, 22.67], [-1.76, 6.12, 22.67], [-0.01, 3.35, 22.67], [-2.0, 0.67, 22.67], [-2.81, 5.33, 24.3], [-4.73, 2.71, 24.3], [-2.87, 0.02, 24.3], [-4.71, 7.96, 24.3], [-2.82, 3.21, 24.3], [-4.63, 0.78, 24.3], [-2.83, 8.68, 24.3], [-4.82, 6.0, 24.3], [-5.63, 0.05, 26.01], [-1.87, 8.02, 25.88], [-0.03, 5.31, 25.85], [-1.9, 2.61, 25.95], [-5.62, 8.58, 25.92], [-1.8, 6.08, 26.01], [-0.02, 3.31, 25.9], [-2.04, 0.66, 25.97], [-2.85, 5.28, 27.72], [-4.66, 2.72, 27.62], [-2.81, 0.04, 27.69], [-4.69, 8.04, 27.59], [-2.78, 3.17, 27.66], [-4.62, 0.79, 27.74], [-2.83, 8.67, 27.55], [-4.8, 6.08, 27.54], [-5.79, 0.07, 29.38], [-1.65, 7.81, 28.8], [-0.15, 5.16, 28.76], [-1.67, 2.5, 29.24], [-5.7, 8.67, 29.13], [-1.7, 6.02, 29.35], [-11.31, 3.36, 29.05], [-1.93, 0.61, 29.31], [-8.59, 5.26, 7.97], [-10.17, 2.55, 8.27], [-8.72, 10.59, 8.24], [-10.2, 7.87, 8.32], [-8.46, 3.23, 8.03], [-10.36, 0.77, 7.82], [-8.56, 8.75, 8.16], [-10.48, 6.09, 7.97], [-0.05, 0.02, 9.49], [-7.53, 8.04, 9.63], [-5.65, 5.36, 9.56], [-7.54, 2.66, 9.61], [0.01, 8.57, 9.69], [-7.43, 6.1, 9.52], [-5.66, 3.35, 9.62], [-7.7, 0.7, 9.63], [-8.47, 5.35, 11.22], [-10.38, 2.7, 11.29], [-8.56, 0.01, 11.27], [-10.38, 7.96, 11.3], [-8.48, 3.22, 11.26], [-10.34, 0.77, 11.2], [-8.5, 8.67, 11.28], [-10.5, 6.0, 11.24], [-11.35, 0.0, 12.88], [-7.54, 8.04, 12.88], [-5.68, 5.35, 12.88], [-7.57, 2.62, 12.88], [-11.31, 8.54, 12.88], [-7.44, 6.12, 12.88], [-5.69, 3.35, 12.88], [-7.68, 0.67, 12.88], [-8.49, 5.33, 14.51], [-10.4, 2.71, 14.51], [-8.54, 0.02, 14.51], [-10.39, 7.96, 14.51], [-8.5, 3.21, 14.51], [-10.3, 0.78, 14.51], [-8.5, 8.68, 14.51], [-10.49, 6.0, 14.51], [-11.35, 0.0, 16.14], [-7.54, 8.04, 16.14], [-5.68, 5.35, 16.14], [-7.57, 2.62, 16.14], [-11.31, 8.54, 16.14], [-7.44, 6.12, 16.14], [-5.69, 3.35, 16.14], [-7.68, 0.67, 16.14], [-8.49, 5.33, 17.77], [-10.4, 2.71, 17.77], [-8.54, 0.02, 17.77], [-10.39, 7.96, 17.77], [-8.5, 3.21, 17.77], [-10.3, 0.78, 17.77], [-8.5, 8.68, 17.77], [-10.49, 6.0, 17.77], [-11.35, 0.0, 19.41], [-7.54, 8.04, 19.41], [-5.68, 5.35, 19.41], [-7.57, 2.62, 19.41], [-11.31, 8.54, 19.41], [-7.44, 6.12, 19.41], [-5.69, 3.35, 19.41], [-7.68, 0.67, 19.41], [-8.49, 5.33, 21.04], [-10.4, 2.71, 21.04], [-8.54, 0.02, 21.04], [-10.39, 7.96, 21.04], [-8.5, 3.21, 21.04], [-10.3, 0.78, 21.04], [-8.5, 8.68, 21.04], [-10.49, 6.0, 21.04], [-11.35, 0.0, 22.67], [-7.54, 8.04, 22.67], [-5.68, 5.35, 22.67], [-7.57, 2.62, 22.67], [-11.31, 8.54, 22.67], [-7.44, 6.12, 22.67], [-5.69, 3.35, 22.67], [-7.68, 0.67, 22.67], [-8.49, 5.33, 24.3], [-10.4, 2.71, 24.3], [-8.54, 0.02, 24.3], [-10.39, 7.96, 24.3], [-8.5, 3.21, 24.3], [-10.3, 0.78, 24.3], [-8.5, 8.68, 24.3], [-10.49, 6.0, 24.3], [-0.01, 0.02, 25.98], [-7.5, 8.05, 25.83], [-5.67, 5.36, 25.91], [-7.53, 2.64, 25.87], [0.01, 8.56, 25.85], [-7.44, 6.12, 25.97], [-5.65, 3.35, 25.94], [-7.66, 0.69, 25.92], [-8.51, 5.36, 27.67], [-10.38, 2.66, 27.54], [-8.54, 0.11, 27.58], [-10.38, 7.97, 27.45], [-8.51, 3.26, 27.47], [-10.34, 0.74, 27.69], [-8.55, 8.76, 27.41], [-10.47, 6.01, 27.43], [-11.26, 10.47, 29.37], [-7.35, 8.04, 28.64], [-5.9, 5.38, 28.91], [-7.37, 2.64, 28.86], [0.04, 8.44, 28.98], [-7.47, 6.31, 29.27], [-5.72, 3.52, 29.1], [-7.76, 0.86, 29.19], [-1.47, 2.81, 52.66], [-4.87, 3.88, 52.24], [-1.46, 2.81, 50.12], [-2.61, 4.94, 50.07], [-3.74, 1.74, 50.09], [-4.87, 3.88, 47.82], [-8.27, 4.94, 47.49], [-4.87, 3.88, 44.74], [-8.27, 4.95, 44.41], [-4.87, 3.88, 42.15], [-3.75, 1.75, 42.15], [-2.6, 4.95, 42.15], [-1.47, 2.81, 39.89], [-4.87, 3.88, 39.56], [-1.47, 2.81, 36.81], [-4.87, 3.88, 36.48], [-8.31, 4.94, 34.13], [-7.17, 2.78, 34.33], [-6.03, 6.01, 34.27], [-4.94, 3.83, 32.02], [-8.13, 4.62, 31.68], [-8.27, 4.94, 52.66], [-0.32, 6.01, 52.24], [-8.26, 4.95, 50.12], [-9.41, 7.07, 50.07], [-10.55, 3.88, 50.09], [-0.32, 6.01, 47.82], [-3.72, 7.08, 47.49], [-0.32, 6.01, 44.74], [-3.72, 7.08, 44.41], [-0.32, 6.02, 42.15], [-10.55, 3.88, 42.15], [-9.4, 7.08, 42.15], [-8.27, 4.95, 39.89], [-0.32, 6.01, 39.56], [-8.27, 4.95, 36.81], [-0.32, 6.02, 36.48], [-3.74, 7.08, 34.21], [-2.59, 4.97, 34.36], [-1.45, 8.19, 34.13], [-0.72, 6.0, 31.95], [-3.83, 7.0, 31.68], [-10.52, 9.21, 52.66], [-2.57, 10.28, 52.24], [-10.51, 9.21, 50.12], [-0.36, 0.67, 50.07], [-1.44, 8.14, 50.09], [-2.57, 10.28, 47.82], [-6.02, 0.68, 47.49], [-2.57, 10.28, 44.74], [-6.02, 0.68, 44.41], [-2.57, 10.28, 42.15], [-1.44, 8.15, 42.15], [-0.35, 0.68, 42.15], [-10.52, 9.21, 39.89], [-2.57, 10.28, 39.56], [-10.53, 9.21, 36.81], [-2.57, 10.28, 36.48], [-6.0, 0.68, 34.35], [-4.85, 9.21, 34.26], [-3.75, 1.76, 34.36], [-2.55, 10.47, 31.96], [-5.68, 0.74, 31.74], [-6.02, 0.68, 52.66], [-9.42, 1.74, 52.24], [-6.01, 0.68, 50.12], [-7.16, 2.8, 50.07], [-8.24, 10.28, 50.09], [-9.42, 1.75, 47.82], [-1.47, 2.81, 47.49], [-9.43, 1.75, 44.74], [-1.47, 2.82, 44.41], [-9.42, 1.75, 42.15], [-8.25, 10.28, 42.15], [-7.15, 2.82, 42.15], [-6.02, 0.68, 39.89], [-9.42, 1.75, 39.56], [-6.02, 0.68, 36.81], [-9.42, 1.75, 36.48], [-1.48, 2.83, 34.28], [-0.36, 0.71, 34.23], [-10.59, 3.87, 34.12], [-9.07, 1.68, 31.9], [-1.93, 2.98, 31.6], [-3.72, 7.08, 52.66], [-7.12, 8.14, 52.24], [-3.71, 7.08, 50.12], [-4.86, 9.2, 50.07], [-5.99, 6.01, 50.09], [-7.12, 8.15, 47.82], [-10.52, 9.21, 47.49], [-7.12, 8.15, 44.74], [-10.52, 9.22, 44.41], [-7.12, 8.15, 42.15], [-6.0, 6.01, 42.15], [-4.85, 9.22, 42.15], [-3.72, 7.08, 39.89], [-7.12, 8.14, 39.56], [-3.72, 7.08, 36.81], [-7.12, 8.15, 36.48], [-10.51, 9.24, 34.23], [-9.47, 7.07, 33.87], [-8.18, 10.21, 34.2], [-6.84, 7.92, 31.89], [-10.44, 9.63, 31.64]], "relaxed_positions_A": [[-2.91, 5.26, 7.97], [-4.49, 2.55, 8.27], [-3.04, 10.59, 8.24], [-4.52, 7.87, 8.32], [-2.78, 3.23, 8.03], [-4.68, 0.77, 7.82], [-2.88, 8.75, 8.16], [-4.81, 6.09, 7.97], [-5.72, 0.02, 9.49], [-1.85, 8.04, 9.63], [0.02, 5.36, 9.56], [-1.86, 2.66, 9.61], [-5.66, 8.57, 9.69], [-1.75, 6.1, 9.52], [-11.34, 3.35, 9.62], [-2.03, 0.7, 9.63], [-2.79, 5.35, 11.22], [-4.71, 2.7, 11.29], [-2.88, 0.01, 11.27], [-4.7, 7.96, 11.3], [-2.81, 3.22, 11.26], [-4.66, 0.77, 11.2], [-2.83, 8.67, 11.28], [-4.82, 6.0, 11.24], [-5.67, 0.0, 12.88], [-1.86, 8.04, 12.88], [-0.0, 5.35, 12.88], [-1.9, 2.62, 12.88], [-5.63, 8.54, 12.88], [-1.76, 6.12, 12.88], [-0.01, 3.35, 12.88], [-2.0, 0.67, 12.88], [-2.81, 5.33, 14.51], [-4.73, 2.71, 14.51], [-2.87, 0.02, 14.51], [-4.71, 7.96, 14.51], [-2.82, 3.21, 14.51], [-4.63, 0.78, 14.51], [-2.83, 8.68, 14.51], [-4.82, 6.0, 14.51], [-5.67, 0.0, 16.14], [-1.86, 8.04, 16.14], [-0.0, 5.35, 16.14], [-1.9, 2.62, 16.14], [-5.63, 8.54, 16.14], [-1.76, 6.12, 16.14], [-0.01, 3.35, 16.14], [-2.0, 0.67, 16.14], [-2.81, 5.33, 17.77], [-4.73, 2.71, 17.77], [-2.87, 0.02, 17.77], [-4.71, 7.96, 17.77], [-2.82, 3.21, 17.77], [-4.63, 0.78, 17.77], [-2.83, 8.68, 17.77], [-4.82, 6.0, 17.77], [-5.67, 0.0, 19.41], [-1.86, 8.04, 19.41], [-0.0, 5.35, 19.41], [-1.9, 2.62, 19.41], [-5.63, 8.54, 19.41], [-1.76, 6.12, 19.41], [-0.01, 3.35, 19.41], [-2.0, 0.67, 19.41], [-2.81, 5.33, 21.04], [-4.73, 2.71, 21.04], [-2.87, 0.02, 21.04], [-4.71, 7.96, 21.04], [-2.82, 3.21, 21.04], [-4.63, 0.78, 21.04], [-2.83, 8.68, 21.04], [-4.82, 6.0, 21.04], [-5.67, 0.0, 22.67], [-1.86, 8.04, 22.67], [-0.0, 5.35, 22.67], [-1.9, 2.62, 22.67], [-5.63, 8.54, 22.67], [-1.76, 6.12, 22.67], [-0.01, 3.35, 22.67], [-2.0, 0.67, 22.67], [-2.81, 5.33, 24.3], [-4.73, 2.71, 24.3], [-2.87, 0.02, 24.3], [-4.71, 7.96, 24.3], [-2.82, 3.21, 24.3], [-4.63, 0.78, 24.3], [-2.83, 8.68, 24.3], [-4.82, 6.0, 24.3], [-5.63, 0.04, 26.02], [-1.87, 8.02, 25.88], [-0.03, 5.31, 25.86], [-1.9, 2.61, 25.95], [-5.62, 8.57, 25.91], [-1.8, 6.08, 26.01], [-0.02, 3.31, 25.89], [-2.04, 0.66, 25.96], [-2.85, 5.28, 27.73], [-4.66, 2.71, 27.62], [-2.81, 0.04, 27.69], [-4.69, 8.04, 27.59], [-2.77, 3.17, 27.66], [-4.62, 0.78, 27.74], [-2.84, 8.67, 27.54], [-4.79, 6.07, 27.54], [-5.78, 0.06, 29.39], [-1.66, 7.81, 28.8], [-0.14, 5.16, 28.77], [-1.67, 2.5, 29.24], [-5.7, 8.66, 29.13], [-1.69, 6.02, 29.36], [-11.31, 3.35, 29.04], [-1.93, 0.6, 29.3], [-8.59, 5.26, 7.97], [-10.17, 2.55, 8.27], [-8.72, 10.59, 8.24], [-10.2, 7.87, 8.32], [-8.46, 3.23, 8.03], [-10.36, 0.77, 7.82], [-8.56, 8.75, 8.16], [-10.48, 6.09, 7.97], [-0.05, 0.02, 9.49], [-7.53, 8.04, 9.63], [-5.65, 5.36, 9.56], [-7.54, 2.66, 9.61], [0.01, 8.57, 9.69], [-7.43, 6.1, 9.52], [-5.66, 3.35, 9.62], [-7.7, 0.7, 9.63], [-8.47, 5.35, 11.22], [-10.38, 2.7, 11.29], [-8.56, 0.01, 11.27], [-10.38, 7.96, 11.3], [-8.48, 3.22, 11.26], [-10.34, 0.77, 11.2], [-8.5, 8.67, 11.28], [-10.5, 6.0, 11.24], [-11.35, 0.0, 12.88], [-7.54, 8.04, 12.88], [-5.68, 5.35, 12.88], [-7.57, 2.62, 12.88], [-11.31, 8.54, 12.88], [-7.44, 6.12, 12.88], [-5.69, 3.35, 12.88], [-7.68, 0.67, 12.88], [-8.49, 5.33, 14.51], [-10.4, 2.71, 14.51], [-8.54, 0.02, 14.51], [-10.39, 7.96, 14.51], [-8.5, 3.21, 14.51], [-10.3, 0.78, 14.51], [-8.5, 8.68, 14.51], [-10.49, 6.0, 14.51], [-11.35, 0.0, 16.14], [-7.54, 8.04, 16.14], [-5.68, 5.35, 16.14], [-7.57, 2.62, 16.14], [-11.31, 8.54, 16.14], [-7.44, 6.12, 16.14], [-5.69, 3.35, 16.14], [-7.68, 0.67, 16.14], [-8.49, 5.33, 17.77], [-10.4, 2.71, 17.77], [-8.54, 0.02, 17.77], [-10.39, 7.96, 17.77], [-8.5, 3.21, 17.77], [-10.3, 0.78, 17.77], [-8.5, 8.68, 17.77], [-10.49, 6.0, 17.77], [-11.35, 0.0, 19.41], [-7.54, 8.04, 19.41], [-5.68, 5.35, 19.41], [-7.57, 2.62, 19.41], [-11.31, 8.54, 19.41], [-7.44, 6.12, 19.41], [-5.69, 3.35, 19.41], [-7.68, 0.67, 19.41], [-8.49, 5.33, 21.04], [-10.4, 2.71, 21.04], [-8.54, 0.02, 21.04], [-10.39, 7.96, 21.04], [-8.5, 3.21, 21.04], [-10.3, 0.78, 21.04], [-8.5, 8.68, 21.04], [-10.49, 6.0, 21.04], [-11.35, 0.0, 22.67], [-7.54, 8.04, 22.67], [-5.68, 5.35, 22.67], [-7.57, 2.62, 22.67], [-11.31, 8.54, 22.67], [-7.44, 6.12, 22.67], [-5.69, 3.35, 22.67], [-7.68, 0.67, 22.67], [-8.49, 5.33, 24.3], [-10.4, 2.71, 24.3], [-8.54, 0.02, 24.3], [-10.39, 7.96, 24.3], [-8.5, 3.21, 24.3], [-10.3, 0.78, 24.3], [-8.5, 8.68, 24.3], [-10.49, 6.0, 24.3], [-0.01, 0.02, 25.98], [-7.5, 8.05, 25.83], [-5.67, 5.36, 25.91], [-7.54, 2.64, 25.87], [0.01, 8.56, 25.85], [-7.44, 6.11, 25.97], [-5.65, 3.35, 25.94], [-7.66, 0.69, 25.92], [-8.51, 5.36, 27.67], [-10.38, 2.66, 27.54], [-8.55, 0.1, 27.58], [-10.39, 7.97, 27.45], [-8.51, 3.26, 27.46], [-10.34, 0.74, 27.68], [-8.55, 8.76, 27.41], [-10.47, 6.01, 27.43], [-11.25, 10.47, 29.38], [-7.35, 8.02, 28.64], [-5.89, 5.37, 28.91], [-7.37, 2.62, 28.86], [0.03, 8.44, 28.99], [-7.47, 6.29, 29.27], [-5.71, 3.51, 29.1], [-7.75, 0.84, 29.18], [-1.46, 2.82, 52.69], [-4.86, 3.88, 52.26], [-1.45, 2.82, 50.14], [-2.6, 4.94, 50.09], [-3.74, 1.75, 50.11], [-4.86, 3.89, 47.85], [-8.26, 4.95, 47.52], [-4.87, 3.89, 44.77], [-8.26, 4.96, 44.44], [-4.86, 3.89, 42.18], [-3.74, 1.75, 42.17], [-2.59, 4.96, 42.18], [-1.46, 2.82, 39.92], [-4.86, 3.88, 39.59], [-1.47, 2.82, 36.84], [-4.86, 3.89, 36.51], [-8.31, 4.94, 34.14], [-7.16, 2.78, 34.34], [-6.02, 6.01, 34.29], [-4.94, 3.83, 32.01], [-8.12, 4.63, 31.7], [-8.27, 4.95, 52.69], [-0.31, 6.02, 52.26], [-8.25, 4.95, 50.14], [-9.4, 7.08, 50.09], [-10.54, 3.88, 50.11], [-0.31, 6.02, 47.85], [-3.71, 7.08, 47.52], [-0.31, 6.02, 44.77], [-3.71, 7.09, 44.44], [-0.31, 6.02, 42.18], [-10.54, 3.89, 42.17], [-9.39, 7.09, 42.18], [-8.26, 4.95, 39.92], [-0.31, 6.02, 39.59], [-8.27, 4.95, 36.84], [-0.31, 6.02, 36.51], [-3.74, 7.09, 34.22], [-2.59, 4.97, 34.36], [-1.45, 8.19, 34.16], [-0.71, 6.01, 31.94], [-3.81, 7.03, 31.69], [-10.52, 9.22, 52.69], [-2.56, 10.28, 52.26], [-10.5, 9.22, 50.14], [-0.35, 0.68, 50.09], [-1.44, 8.15, 50.11], [-2.56, 10.29, 47.85], [-6.01, 0.68, 47.52], [-2.56, 10.29, 44.77], [-6.01, 0.69, 44.44], [-2.56, 10.29, 42.18], [-1.44, 8.15, 42.17], [-0.34, 0.69, 42.18], [-10.51, 9.22, 39.92], [-2.56, 10.28, 39.59], [-10.52, 9.22, 36.84], [-2.56, 10.29, 36.51], [-6.0, 0.68, 34.38], [-4.85, 9.21, 34.3], [-3.74, 1.76, 34.37], [-2.54, 10.48, 31.94], [-5.68, 0.74, 31.75], [-6.02, 0.68, 52.69], [-9.41, 1.75, 52.26], [-6.0, 0.69, 50.14], [-7.15, 2.81, 50.09], [-8.24, 10.28, 50.11], [-9.42, 1.75, 47.85], [-1.46, 2.82, 47.52], [-9.42, 1.75, 44.77], [-1.46, 2.82, 44.44], [-9.41, 1.76, 42.18], [-8.24, 10.29, 42.17], [-7.14, 2.82, 42.18], [-6.01, 0.69, 39.92], [-9.42, 1.75, 39.59], [-6.02, 0.69, 36.84], [-9.42, 1.76, 36.51], [-1.48, 2.83, 34.3], [-0.37, 0.71, 34.24], [-10.59, 3.87, 34.15], [-9.04, 1.68, 31.91], [-1.94, 2.99, 31.6], [-3.71, 7.08, 52.69], [-7.11, 8.15, 52.26], [-3.7, 7.09, 50.14], [-4.85, 9.21, 50.09], [-5.99, 6.02, 50.11], [-7.11, 8.15, 47.85], [-10.51, 9.22, 47.52], [-7.12, 8.15, 44.77], [-10.51, 9.22, 44.44], [-7.11, 8.15, 42.18], [-5.99, 6.02, 42.17], [-4.84, 9.22, 42.18], [-3.71, 7.09, 39.92], [-7.11, 8.15, 39.59], [-3.72, 7.09, 36.84], [-7.11, 8.15, 36.51], [-10.51, 9.25, 34.25], [-9.46, 7.08, 33.92], [-8.18, 10.23, 34.23], [-6.85, 7.92, 31.87], [-10.4, 9.63, 31.65]], "largest_force_eV_per_A": 0.023}, "run_times": ["structure search with the learned potential PET-MAD and D3 (329 atoms): 980 s on 16 vCPUs (AMD EPYC).", "r²SCAN+rVV10 potentials and edges of a bulk crystal in our DFT code, 2 runs (7 to 8 atoms): 7 to 13 s each on 16 vCPUs (AMD EPYC).", "HSE06 band edges of a bulk crystal in our DFT code, 2 runs (7 to 8 atoms): 9 to 10 s each on 16 vCPUs (AMD EPYC, Intel Xeon).", "r²SCAN+rVV10 relaxation of a slab in our DFT code, 3 runs (105 to 329 atoms): 125 to 805 s each on 16 vCPUs (AMD EPYC).", "r²SCAN+rVV10 single point of a slab in our DFT code, 3 runs (105 to 329 atoms): 42 to 545 s each on 16 vCPUs (AMD EPYC, Intel Xeon)."]}